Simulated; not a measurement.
{"film": "amorphous In–Ga–Zn oxide (In:Ga:Zn = 2:1:1)", "defect": "one H in an oxygen vacancy", "series": "Single H atoms in oxygen vacancies in amorphous In–Ga–Zn oxide (In:Ga:Zn = 2:1:1), from site to site", "method": "Plane-wave PAW DFT in our DFT code, at the one k-point (¼, ¼, ¼) and at the film's own fixed lattice. r²SCAN found the structures, with the middle of a smooth cutoff at 330 eV in the searches and then at 540 eV. HSE06, DD-PBE0 and HISS are single points at those structures, at 510 eV. DD-PBE0 has 1/ε∞ = 0.267 of exact exchange, by the film's calculated ε∞, and HISS is a double range-separated hybrid. An even number of electrons was relaxed without spin, and then tested for a lower magnetic state in r²SCAN, but in the hybrids only at saddles with a narrow gap. \"HSE06, relaxed\" is no single point, but has each structure converged again in HSE06. At each charge DFT relaxed starting structures about the site, and for a full shell that stayed there a learned potential proposed more. The lowest form at the site was taken, which needn't be the lowest in the cell. Where hops were searched, it then settled, step by step, into any lower minimum that it reaches with its electrons kept, either over less than 0.2 eV or, if that minimum is no hop away, by a way no higher than its lowest hop. Values are for the settled form unless they say otherwise. Only forms with the H on metal were searched, and a hydroxyl beside trapped electrons may lie lower. Further electrons count as the defect's if a metal within 4.2 Å of the H has a good share of them, so their trap may be a new bond beside it. Some starts at −1 moved metals or an O by 1 to 3 Å to make room for one, and how fast such a form arises is unknown. The learned potential followed up only the first round of those starts, and only where that gave a new or lower form. A hop moves an O or H by over 1.5 Å to another site, or changes what an H is bonded to. It keeps any trapped electrons at every minimum and saddle on its way, and in r²SCAN has a barrier back of at least 0.15 eV. Its barrier is r²SCAN's highest saddle over the start, with no zero-point energy or correction for images. Where it has several, those within 0.1 eV of that one were tested too, and some lower ones, as where its prefactor is large. Its rate adds the waiting time over any of them that lengthens the wait by a quarter or more in some method. An untested one may still be the slowest. A rate is along that one way, and counts no time in any minimum but the start. A hop's end may fall further. A single hop may be undone, so these aren't the activation energies of diffusion. Climbing-image nudged elastic bands (NEBs) ran towards the likeliest neighbouring minima. A saddle was sought at each hump, and any that converged was relaxed down both sides, until saddles, or NEBs with no hump, joined the two ends, or a few rounds had run. The lowest hops found are given, with each sort of end in turn. Rates are from harmonic transition-state theory with quantum modes and no thermal expansion, times Skodje and Truhlar's tunnelling factor for a parabolic barrier. A prefactor is one saddle's rate divided by exp(−barrier/kT), so it includes the zero-point energy, which the barrier leaves out. Every method's rate has r²SCAN's prefactor, in which any other mode within 15 cm⁻¹ of zero counts as 15. The modes are the whole cell's, at the lower cutoff. Structures and charges are r²SCAN's. In, Ga and Zn count as bonded to O within 2.65, 2.35 and 2.5 Å, and to H within 2.45, 2.2 and 2.25. A bond to O is broken or made if it passes that by 0.15 Å on both sides. Coordinates are in Å from the O, the vacant site, the H or the middle of two H.", "film's_making": "The film is modelled by 8 cubic, periodic and stoichiometric cells of 171 atoms, with no surface and no hydrogen of their own. A learned potential cooled each from a melt, at 10 K/ps from 1,900 to 700 K, at no pressure. r²SCAN relaxed the cells to zero pressure, though a cube keeps a shear stress of about 1 GPa, and aged them: it put a vacancy (neutral, and +2) or a proton at each O, or a hydride beside each metal atom, relaxed, undid that and relaxed again, and kept any form that was over 0.04 eV lower with no O–O or metal–metal bond. A wider search can still find lower ones. A sputtered or ALD film isn't made so, and its structure may differ.", "known_errors": "At 34 sites r²SCAN's search was repeated with twice the effort and another seed. Of their 50 lowest barriers, 37 stayed within 0.05 eV. The rest moved by a median of 24%, and three several-fold, mostly as the defect began in another form. At the full cutoff and with opposite finite differences, 12 hops' r²SCAN prefactors moved by 0.08 of a decade (root mean square; 20%), but the harmonic approximation itself wasn't tested. Converged again in cells eight times as large, in r²SCAN at the lower cutoff, 61 barriers moved by 0.10 eV (root mean square; 12% of their mean), and most where the defect rearranges the film widely. Nine more had saddles whose filled level lay over r²SCAN's conduction edge or within 0.3 eV of it, and at least four of those ionised. Even with their electrons kept at the defect, the nine fell by 25% on average (17% in HSE06 at those structures), and two by over 75%. At the same structures, 31 r²SCAN barriers differed in VASP by 0.05 eV (root mean square; 6%). Against the RPA at the same structures, 36 barriers of defects with H were on average 12% lower in r²SCAN, and 7 to 8% in HSE06 and DD-PBE0, while HISS's scattered by 12%. For 24 of bare vacancies, the root mean square difference was 5% in HSE06 and DD-PBE0, 10% in r²SCAN and 14% in HISS.", "lab_check": "We found no measured barrier or rate that is known to be this defect's, so these values are unchecked. Models of films' anneals and transistors' drift that were built on like calculations have missed their tests against measurements.", "cell": {"atoms": "In36 Ga18 Zn18 O99", "side_Å": 13.07, "film's_density_g/cm³": 6.1}, "site": "cell 1, site 144 (In3Zn), an O that was chosen at random, apart from its cell's others", "charges": [{"charge": "+1", "start": {"vacant_O_site_in_the_perfect_film": {"its_metals_(and_how_many_O_each_has)": "Zn at 1.97 Å (4 O), In at 2.13 Å (5 O), In at 2.19 Å (5 O), In at 2.22 Å (5 O)", "Bader_charge_e": -1.29, "electron's_potential_energy_over_the_mean_at_O_eV": -0.47}, "hydrogen_is": "H on metal", "hydrogen": [{"nearest_O_Å": 2.756, "its_metals": "Zn at 1.74 Å (3 O), In at 1.94 Å (4 O), In at 2.41 Å (4 O)", "Bader_charge_e": -0.49}]}, "search": "36 relaxations at neighbouring places, 17 NEBs and 21 saddles", "hops": [{"hop": "from H on metal to a hydroxyl", "saddles_on_the_way": 1, "H_moves_Å": [2.59], "film's_change": {"furthest_move": "Zn by 0.82 Å", "move_over_0.5_Å": "1 Zn and 1 O", "bonds_broken": "3 Zn–O", "bonds_made": "1 Zn–O"}, "saddle": {"its_unstable_mode_moves_most": "H", "hydrogen": [{"nearest_O_Å": 1.509, "its_metals": "Zn at 1.74 Å (3 O), In at 1.95 Å (4 O)", "Bader_charge_e": -0.13}], "atoms_within_3.5_Å_of_the_moving_H_xyz": "H 0.00 0.00 0.00; O -0.07 0.83 -1.26; Zn 1.65 -0.34 -0.41; In -0.86 -1.61 0.68; Zn 0.06 2.53 -0.35; In 0.01 0.77 2.53; O -0.72 2.26 1.30; O -1.32 -2.01 -1.32; O -2.45 -0.31 1.20; O 1.53 -1.65 -1.76; Ga -1.34 0.56 -2.56; O 3.18 0.73 -0.30; O -0.93 -0.98 3.11; O 1.93 1.52 2.37", "imaginary_wavenumber_cm⁻¹": 1151}, "end": {"hydrogen_is": "a hydroxyl", "hydrogen": [{"nearest_O_Å": 0.998, "next_O_Å": 1.66, "between_those_O_Å": 2.65, "nearest_O's_metals": "Ga at 1.85 Å (4 O), Zn at 1.95 Å (3 O)", "Bader_charge_e": 0.61}], "trapped_electrons": {"of_the_highest_filled_level": "In with 3 O has 15% (and gains 0.57 e), Zn with 3 O has 14% (and gains 0.39 e), In with 4 O has 7% (and gains 0.23 e)", "closest_of_those_metals": "In–Zn at 2.84 Å, against 3.24 in the perfect film"}}, "end_over_the_start_eV": {"r²SCAN": -0.3, "HSE06": -0.42, "DD-PBE0": -0.41, "HISS": -0.31, "HSE06, relaxed": -0.42}, "barrier_eV": {"r²SCAN": 1.26, "HSE06": 1.3, "DD-PBE0": 1.33, "HISS": 1.51, "HSE06, relaxed": 1.3}, "barrier's_range_across_methods": {"eV": 0.25, "percent_of_their_mean": 18}, "zero-point_change_eV": -0.05, "rates": {"100 °C": {"prefactor_THz": 34.0, "log10_of_the_rate_per_second": {"r²SCAN": -3.5, "HSE06": -4.1, "DD-PBE0": -4.5, "HISS": -6.9, "HSE06, relaxed": -4.1}, "range_in_decades": 3.4, "H's_rate_over_D's": 2.6}, "250 °C": {"prefactor_THz": 17.0, "log10_of_the_rate_per_second": {"r²SCAN": 1.0, "HSE06": 0.7, "DD-PBE0": 0.4, "HISS": -1.3, "HSE06, relaxed": 0.7}, "range_in_decades": 2.4, "H's_rate_over_D's": 1.8}, "400 °C": {"prefactor_THz": 13.0, "log10_of_the_rate_per_second": {"r²SCAN": 3.6, "HSE06": 3.3, "DD-PBE0": 3.1, "HISS": 1.8, "HSE06, relaxed": 3.3}, "range_in_decades": 1.9, "H's_rate_over_D's": 1.6}}}, {"hop": "from H on metal to a hydroxyl", "saddles_on_the_way": 1, "H_moves_Å": [2.51], "film's_change": {"furthest_move": "Ga by 0.43 Å", "bonds_broken": "1 Ga–O", "bonds_made": "1 In–O"}, "saddle": {"its_unstable_mode_moves_most": "H", "hydrogen": [{"nearest_O_Å": 1.476, "its_metals": "Zn at 1.66 Å (3 O), In at 1.97 Å (4 O)", "Bader_charge_e": -0.09}], "atoms_within_3.5_Å_of_the_moving_H_xyz": "H 0.00 0.00 0.00; O 0.59 -0.05 -1.35; Zn 0.54 1.57 -0.10; In -1.72 -0.02 0.96; Zn 1.47 -1.79 -0.70; O -2.25 -0.35 -1.07; Ga -1.03 -1.08 -2.36; O -0.78 2.49 -1.25; O -0.33 -2.54 -1.42; O 2.94 -0.69 0.40; O -1.92 -1.93 1.58; In 1.96 -0.98 2.26; O 1.14 -2.70 1.18; O 2.22 2.38 0.00; In 0.61 1.11 -3.22", "imaginary_wavenumber_cm⁻¹": 1189}, "end": {"hydrogen_is": "a hydroxyl", "hydrogen": [{"nearest_O_Å": 0.977, "next_O_Å": 1.87, "between_those_O_Å": 2.84, "nearest_O's_metals": "Zn at 2.01 Å (3 O), Zn at 2.10 Å (5 O), In at 2.26 Å (6 O)", "Bader_charge_e": 0.55}], "trapped_electrons": {"of_the_highest_filled_level": "Zn with 3 O has 17% (and gains 0.50 e), In with 4 O has 14% (and gains 0.55 e), In with 4 O has 5% (and gains 0.17 e)", "closest_of_those_metals": "Zn–In at 2.72 Å, against 3.24 in the perfect film"}}, "end_over_the_start_eV": {"r²SCAN": -0.03, "HSE06": -0.06, "DD-PBE0": -0.04, "HISS": 0.1, "HSE06, relaxed": -0.06}, "barrier_eV": {"r²SCAN": 1.46, "HSE06": 1.57, "DD-PBE0": 1.6, "HISS": 1.81, "HSE06, relaxed": 1.56}, "barrier's_range_across_methods": {"eV": 0.35, "percent_of_their_mean": 22}, "zero-point_change_eV": -0.05, "rates": {"100 °C": {"prefactor_THz": 82.0, "log10_of_the_rate_per_second": {"r²SCAN": -5.8, "HSE06": -7.3, "DD-PBE0": -7.7, "HISS": -10.5, "HSE06, relaxed": -7.2}, "range_in_decades": 4.7, "H's_rate_over_D's": 2.6}, "250 °C": {"prefactor_THz": 38.0, "log10_of_the_rate_per_second": {"r²SCAN": -0.5, "HSE06": -1.5, "DD-PBE0": -1.9, "HISS": -3.9, "HSE06, relaxed": -1.5}, "range_in_decades": 3.3, "H's_rate_over_D's": 1.8}, "400 °C": {"prefactor_THz": 29.0, "log10_of_the_rate_per_second": {"r²SCAN": 2.5, "HSE06": 1.7, "DD-PBE0": 1.5, "HISS": -0.1, "HSE06, relaxed": 1.7}, "range_in_decades": 2.6, "H's_rate_over_D's": 1.6}}}, {"hop": "from H on metal to a hydroxyl", "saddles_on_the_way": 1, "H_moves_Å": [2.83], "film's_change": {"furthest_move": "Zn by 1.19 Å", "move_over_0.5_Å": "1 Zn and 1 O", "bonds_broken": "1 Zn–O", "bonds_made": "1 Zn–O"}, "saddle": {"its_unstable_mode_moves_most": "H", "hydrogen": [{"nearest_O_Å": 1.417, "next_O_Å": 2.44, "between_those_O_Å": 2.95, "nearest_O's_metals": "Zn at 1.88 Å (3 O), Ga at 1.91 Å (4 O), In at 2.22 Å (5 O)", "its_metals": "Zn at 1.94 Å (3 O), In at 2.10 Å (4 O), In at 2.21 Å (5 O)", "Bader_charge_e": -0.01}], "atoms_within_3.5_Å_of_the_moving_H_xyz": "H 0.00 0.00 0.00; O -0.49 1.30 0.29; Zn 1.57 -0.65 -0.93; In -0.57 -2.02 0.12; In 0.20 0.34 2.18; Zn 0.33 2.03 -1.23; O 0.51 0.44 -2.34; O -2.27 -0.85 0.69; Ga -2.16 1.88 1.00; O 2.06 1.18 1.88; O -0.65 -1.50 2.59; O -1.08 -2.38 -1.89; Ga -1.12 0.11 -3.18; O 3.27 0.28 -0.81; O -1.90 1.11 2.67; O 1.72 -2.10 -2.18", "imaginary_wavenumber_cm⁻¹": 1283}, "end": {"hydrogen_is": "a hydroxyl", "hydrogen": [{"nearest_O_Å": 1.007, "next_O_Å": 1.58, "between_those_O_Å": 2.56, "nearest_O's_metals": "Ga at 1.86 Å (4 O), In at 2.16 Å (4 O)", "Bader_charge_e": 0.62}], "trapped_electrons": {"of_the_highest_filled_level": "In with 3 O has 16% (and gains 0.63 e), Zn with 3 O has 12% (and gains 0.29 e), In with 4 O has 8% (and gains 0.27 e)", "closest_of_those_metals": "In–Zn at 2.74 Å, against 3.24 in the perfect film"}}, "end_over_the_start_eV": {"r²SCAN": -0.16, "HSE06": -0.18, "DD-PBE0": -0.14, "HISS": 0.12, "HSE06, relaxed": -0.18}, "barrier_eV": {"r²SCAN": 1.52, "HSE06": 1.62, "DD-PBE0": 1.66, "HISS": 1.89, "HSE06, relaxed": 1.62}, "barrier's_range_across_methods": {"eV": 0.37, "percent_of_their_mean": 22}, "zero-point_change_eV": -0.06, "rates": {"100 °C": {"prefactor_THz": 35.0, "log10_of_the_rate_per_second": {"r²SCAN": -7.0, "HSE06": -8.4, "DD-PBE0": -8.9, "HISS": -12.0, "HSE06, relaxed": -8.3}, "range_in_decades": 5.0, "H's_rate_over_D's": 3.5}, "250 °C": {"prefactor_THz": 12.0, "log10_of_the_rate_per_second": {"r²SCAN": -1.6, "HSE06": -2.6, "DD-PBE0": -2.9, "HISS": -5.2, "HSE06, relaxed": -2.5}, "range_in_decades": 3.6, "H's_rate_over_D's": 2.0}, "400 °C": {"prefactor_THz": 7.9, "log10_of_the_rate_per_second": {"r²SCAN": 1.5, "HSE06": 0.7, "DD-PBE0": 0.5, "HISS": -1.3, "HSE06, relaxed": 0.8}, "range_in_decades": 2.8, "H's_rate_over_D's": 1.7}}}]}], "note_on_the_runs": "A run of rough relaxations has up to four, with the time of all and the steps of the longest.", "run_times": ["rough r²SCAN relaxations of a search, in our DFT code, 9 runs (171 atoms): 317 to 813 s each on 8 vCPUs (AMD EPYC).", "rough r²SCAN bands, with their saddles and descents, in our DFT code, 17 runs (171 atoms): 514 to 1,959 s each on 8 vCPUs (AMD EPYC).", "r²SCAN saddle search and single point, in our DFT code, 3 runs (171 atoms): 254 to 314 s each on 8 vCPUs (AMD EPYC).", "single points in HSE06, DD-PBE0, HISS, with the search for lower states, in our DFT code, 6 runs (171 atoms): 38 to 63 s each on one H200.", "HSE06 saddle search and single point, in our DFT code, 3 runs (171 atoms): 37 to 45 s each on one H200.", "r²SCAN relaxation and single point, in our DFT code, 3 runs (171 atoms): 163 to 296 s each on 8 vCPUs (AMD EPYC).", "HSE06 relaxation and single point, in our DFT code, 3 runs (171 atoms): 26 to 32 s each on one H200.", "the whole cell's rough r²SCAN force constants, by finite differences, in our DFT code, 4 runs (171 atoms): 183 to 207 s each on one H200."]}